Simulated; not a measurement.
{"material": "I-42d CuBSe₂(110) on Fdd2 Ba₃P₄(010)", "family": "junctions of semiconductors and insulators", "design": {"substrate": "Ba3P4", "film": "CuBSe2", "fit": 1}, "method": "One abrupt interface between two stoichiometric slabs in vacuum, at 0 K, with the film strained to the substrate. Indices are on the axes of each space group's standard setting. Each crystal was relaxed beforehand in r²SCAN+rVV10 in VASP. The learned potential PET-MAD ranked its faces and endings, and with D3 chose the arrangement, and but for magnetic metals and some other magnets set the film's thinning and inner displacements and each slab's far face, which DFT holds as they are. r²SCAN+rVV10 in our DFT code (PAW, 480 eV, dipole correction) relaxed up to 6 Å on each side of the interface, and the same atoms of each slab alone, for up to three pairs of endings. The values are those of the pair with the highest work of separation less the cost of its two cuts, which is the potential's less what the bare slabs gain in DFT. Band edges are those of the unstrained bulk crystals in HSE06, plus any spin–orbit shift from r²SCAN in VASP, lined up by the atoms' potentials in each slab's middle, and followed to the interface along any field there.", "check_against_measurements": {"summary": "The valence offsets were compared with published measurements on 103 pairs, whatever face was measured, and the conduction offsets on 40, many of them derived from measured gaps. They were 0.91 and 0.93 eV off (root mean square). Half of the valence offsets were within 0.38 eV, but 19 missed by over 1 eV, and the worst by 3.9 eV. Sorted afterwards, those with a face that is said to be made neutral by a partly filled plane, or with a warning of a field, did no better than predicting no change, and those with a gap of over 6 eV were about 1.2 eV off. The work and the dipole are unchecked. About a fifth of the library was added after this comparison: most of its magnets, ordered alloys and semimetals, every crystal of over 24 atoms, and those with Pr, Nd or a noble gas.", "properties": {"valence offset": {"bar": "missed, with a mean error in a change of 0.92 eV, against a bar of 0.35 and 1.76 for predicting no change", "least_change_taken_as_resolved": "0.95 eV"}, "conduction offset": {"bar": "missed, with a mean error in a change of 0.70 eV, against a bar of 0.35 and 1.42 for predicting no change", "least_change_taken_as_resolved": "0.95 eV"}}}, "known_limit": "Our DFT code often warns that a k-mesh, which is shifted off Γ, lacks the crystal's symmetry. For 107 bulk crystals with that warning, the HSE06 gaps were within 0.1 eV of VASP's. Its effect on the slabs is untested.", "warnings": ["Nothing tests how far the two crystals would react in time, or whether this interface could be grown. Other faces, endings or oxygen contents can give very different values."], "substrate": {"formula": "Ba3P4", "space_group": "Fdd2", "lattice_lengths_A": [14.824, 18.217, 6.184], "face": "(010)", "cells_in_the_ending": 1, "outer_planes_before_relaxing": "BaP, BaP₂ at 1.5 Å, BaP at 2.9 Å", "on_the_relaxed_bare_face": "each element's outermost atom lies at a depth of 0.0 Å for Ba and 0.1 Å for P", "hse06_gap_eV": 1.07, "r2scan_rvv10_gap_without_spin_orbit_coupling_eV": 0.64, "spin_orbit_coupling_included": true, "bare_ionisation_energy_eV": 3.36, "bare_electron_affinity_eV": 2.29}, "film": {"formula": "CuBSe2", "space_group": "I-42d", "lattice_lengths_A": [5.273, 5.273, 9.643], "face": "(110)", "cells_in_the_ending": 1, "outer_planes_before_relaxing": "CuBSe, Se at 0.3 Å, CuBSe at 2.0 Å, Se at 2.2 Å", "on_the_relaxed_bare_face": "each element's outermost atom lies at a depth of 0.0 Å for Se, 1.0 Å for Cu and 1.2 Å for B", "note": "The lattice lengths are the unstrained crystal's, and the bare levels the strained film's.", "hse06_gap_eV": 2.34, "r2scan_rvv10_gap_without_spin_orbit_coupling_eV": 1.66, "spin_orbit_coupling_included": true, "bare_ionisation_energy_eV": 5.36, "bare_electron_affinity_eV": 3.01}, "fit": "4 cells of CuBSe₂(110) on 3 of Ba₃P₄(010), with [1-1-1] along [103], in 137.5 Å² and 265 atoms; the film is strained by −0.8% and −3.7% in the plane and +1.3% along its normal", "values": {"valence_offset_eV": -0.74, "conduction_offset_eV": 0.53, "work_of_separation_J_per_m2": 0.53, "shortest_distance_across_A": 2.21, "interface_dipole_eV": 1.26, "alignment": "straddling (type I), with the lower conduction edge in Ba₃P₄ and the higher valence edge in Ba₃P₄"}, "standard_errors": {}, "definitions": {"valence_offset_eV": "The film's valence edge less the substrate's.", "conduction_offset_eV": "The film's conduction edge less the substrate's.", "work_of_separation_J_per_m2": "The energy to part the interface into two relaxed slabs, with the film still strained.", "shortest_distance_across_A": "The shortest distance between an atom of the substrate and one of the film.", "interface_dipole_eV": "How far joining raises the film's levels against the substrate's, from where a common vacuum level puts them."}, "search": ["the learned potential PET-MAD, with D3's dispersion, relaxed 32 placings, and has a work of separation of 0.62 J/m² for this one", "Ba₃P₄ ends, before relaxing and in one cell of its face, in BaP, BaP₂ at 1.5 Å, BaP at 2.9 Å", "CuBSe₂ ends, before relaxing and in one cell of its face, in CuBSe, Se at 0.3 Å, CuBSe at 2.0 Å, Se at 2.2 Å"], "other_endings": [], "bonding": "shortest distance across 2.21 Å (Cu–P, the film's atom first); contacts within 1.17 times their covalent radii and 0.7 Å of both atoms' shortest: Cu–P 1.5 per nm² at 2.21–2.26 Å, Se–Ba 5.8 per nm² at 3.14–3.86 Å, B–Ba 0.7 per nm² at 3.42 Å", "structure": {"cell_A": [[-9.276, -7.412, 0.0], [9.276, -7.412, 0.0], [0.0, 0.0, 56.0]], "symbols": "Ba P P Ba P P Ba Ba P P Ba P P Ba Ba P P Ba P P Ba Ba P P Ba P P Ba Ba P P Ba P P Ba Ba P P Ba P P Ba Ba P P Ba P P Ba Ba P P Ba P P Ba Ba P P Ba P P Ba Ba P P Ba P P Ba Ba P P Ba P P Ba Ba P P Ba P P Ba Ba P P Ba P P Ba Ba P P Ba P P Ba Ba P P Ba P P Ba Se Cu B Se Se Cu B Se Se Cu B Se Se Cu B Se Se Cu B Se Se Cu B Se Se Cu B Se Se Cu B Se Se Cu B Se Se Cu B Se Se Cu B Se Se Cu B Se Se Cu B Se Se Cu B Se Se Cu B Se Se Cu B Se Se Cu B Se Se Cu B Se Se Cu B Se Se Cu B Se Se Cu B Se Se Cu B Se Se Cu B Se Se Cu B Se Se Cu B Se Se Cu B Se Se Cu B Se Se Cu B Se Se Cu B Se Se Cu B Se Se Cu B Se Se Cu B Se Se Cu B Se Se Cu B Se Se Cu B Se Se Cu B Se Se Cu B Se Se Cu B Se Se Cu B Se Se Cu B Se", "substrate_atoms": 105, "positions_from_the_learned_potential_A": [[-1.34, -3.53, 7.38], [4.83, -9.76, 7.45], [6.15, -8.58, 8.78], [-3.05, -7.55, 9.01], [-0.02, -6.28, 8.72], [-1.38, -5.12, 10.12], [-4.51, -3.84, 10.32], [6.24, -7.48, 11.88], [0.14, -1.45, 11.98], [4.6, -9.96, 13.33], [-1.54, -3.71, 13.39], [1.51, -4.86, 13.44], [0.13, -5.98, 14.78], [-3.04, -7.33, 14.86], [4.69, -11.04, 16.46], [-1.42, -2.27, 16.55], [-0.04, -1.15, 17.88], [0.0, -7.41, 17.94], [-3.13, -6.26, 18.0], [1.68, -5.14, 19.33], [-1.49, -3.78, 19.42], [3.15, -7.49, 21.02], [6.31, -8.85, 21.1], [-1.58, -2.55, 22.44], [-4.63, -3.71, 22.49], [-1.58, -4.86, 22.55], [-2.95, -5.96, 23.88], [0.05, -7.3, 24.04], [-1.46, -3.6, 25.5], [4.66, -9.7, 25.69], [6.14, -8.63, 26.96], [-3.06, -7.51, 27.79], [0.02, -6.19, 27.08], [-1.26, -4.88, 28.33], [-4.23, -3.74, 28.55], [-4.43, -10.94, 7.38], [1.73, -2.34, 7.45], [-6.22, -8.58, 8.78], [3.13, -7.55, 9.01], [6.16, -6.28, 8.72], [4.8, -5.12, 10.12], [1.67, -3.84, 10.32], [-6.13, -7.48, 11.88], [-2.96, -8.86, 11.98], [1.51, -2.55, 13.33], [-4.63, -11.12, 13.39], [-1.58, -12.27, 13.44], [6.31, -5.98, 14.78], [3.15, -7.33, 14.86], [1.6, -3.63, 16.46], [-4.51, -9.68, 16.55], [-3.13, -8.57, 17.88], [6.19, -7.41, 17.94], [3.05, -6.26, 18.0], [-1.42, -12.55, 19.33], [4.69, -3.78, 19.42], [0.05, -0.08, 21.02], [-6.05, -8.85, 21.1], [-4.68, -9.96, 22.44], [1.55, -3.71, 22.49], [4.6, -4.86, 22.55], [3.23, -5.96, 23.89], [6.22, -7.34, 23.98], [-4.54, -11.08, 25.64], [1.76, -2.39, 25.79], [-6.17, -8.61, 27.12], [3.07, -7.56, 27.54], [6.12, -6.4, 26.98], [5.05, -5.34, 28.58], [1.9, -3.9, 28.72], [1.75, -10.94, 7.38], [-1.36, -9.76, 7.45], [-0.04, -8.58, 8.78], [0.04, -0.14, 9.01], [-6.21, -6.28, 8.72], [1.71, -12.54, 10.12], [-1.42, -11.25, 10.32], [0.05, -7.48, 11.88], [3.23, -8.86, 11.98], [-1.58, -9.96, 13.33], [1.55, -11.12, 13.39], [-4.68, -4.86, 13.44], [-6.05, -5.98, 14.78], [0.05, -14.75, 14.86], [-1.49, -11.04, 16.46], [1.68, -9.68, 16.55], [3.05, -8.57, 17.88], [-6.18, -7.41, 17.94], [-0.04, -13.67, 18.0], [-4.51, -5.14, 19.33], [1.6, -11.2, 19.42], [-3.04, -7.49, 21.02], [0.13, -8.85, 21.1], [1.51, -9.96, 22.44], [-1.54, -11.12, 22.49], [1.51, -12.27, 22.55], [0.15, -13.37, 23.92], [-6.07, -7.37, 24.05], [1.59, -10.9, 25.5], [-1.54, -9.5, 25.75], [-0.09, -8.49, 27.14], [0.02, -0.23, 27.33], [-6.14, -6.33, 27.08], [1.7, -12.56, 28.12], [-1.34, -11.46, 28.31], [-5.0, -7.34, 48.62], [-6.67, -6.13, 47.61], [-3.46, -7.12, 47.49], [4.96, -10.34, 47.86], [-2.91, -5.58, 46.3], [-5.27, -8.29, 46.45], [-4.28, -4.03, 46.12], [3.06, -12.07, 45.89], [5.4, -10.29, 44.41], [-3.1, -6.7, 44.22], [-6.64, -5.79, 44.22], [-5.33, -7.39, 44.1], [2.79, -12.02, 42.54], [-4.27, -3.9, 42.34], [-5.46, -8.57, 42.35], [-2.71, -5.62, 42.17], [-5.03, -7.48, 40.64], [-6.59, -5.76, 40.48], [-3.14, -6.72, 40.46], [5.11, -10.16, 40.28], [-3.01, -5.53, 38.76], [-5.43, -8.54, 38.56], [-4.3, -3.94, 38.58], [3.09, -12.11, 38.39], [5.41, -10.26, 36.86], [-3.11, -6.68, 36.7], [-6.61, -5.79, 36.68], [-5.32, -7.38, 36.5], [2.79, -11.98, 35.0], [-4.25, -3.89, 34.78], [-5.49, -8.61, 34.84], [-2.71, -5.62, 34.66], [-5.01, -7.51, 33.18], [-6.32, -5.57, 32.86], [-3.09, -6.81, 33.03], [5.29, -10.15, 32.72], [-3.21, -5.69, 31.3], [1.41, -10.56, 31.38], [-4.71, -4.41, 31.82], [2.96, -12.07, 30.69], [-0.37, -3.63, 48.62], [-2.03, -2.42, 47.61], [1.18, -3.41, 47.49], [0.33, -14.05, 47.86], [1.73, -1.87, 46.3], [-0.63, -4.59, 46.45], [0.36, -0.32, 46.12], [7.7, -8.37, 45.89], [0.76, -13.99, 44.41], [1.54, -2.99, 44.22], [-2.0, -2.08, 44.22], [-0.7, -3.68, 44.1], [7.43, -8.31, 42.54], [-8.91, -7.61, 42.34], [-0.82, -4.86, 42.35], [1.93, -1.92, 42.17], [-0.39, -3.77, 40.64], [-1.95, -2.05, 40.48], [1.5, -3.01, 40.46], [0.47, -13.87, 40.28], [1.63, -1.83, 38.76], [-0.8, -4.83, 38.56], [-8.94, -7.64, 38.58], [7.72, -8.4, 38.39], [0.77, -13.96, 36.86], [1.53, -2.98, 36.7], [-1.98, -2.08, 36.68], [-0.68, -3.68, 36.5], [7.4, -8.32, 34.91], [-8.92, -7.64, 34.83], [-0.84, -4.83, 34.76], [1.89, -1.96, 34.61], [-0.41, -3.83, 32.95], [-1.68, -1.8, 32.51], [1.5, -3.1, 32.9], [0.57, -13.86, 32.78], [1.44, -1.86, 31.21], [5.88, -6.32, 30.48], [-0.09, -0.53, 31.61], [7.67, -8.02, 30.37], [6.59, -5.49, 48.62], [4.93, -4.27, 47.61], [-1.14, -12.68, 47.49], [-1.99, -8.49, 47.86], [-0.59, -11.14, 46.3], [6.33, -6.44, 46.45], [-1.96, -9.59, 46.12], [-3.9, -10.22, 45.89], [-1.55, -8.43, 44.41], [-0.78, -12.26, 44.22], [-4.32, -11.35, 44.22], [6.26, -5.53, 44.1], [-4.17, -10.16, 42.54], [-1.96, -9.46, 42.34], [6.14, -6.71, 42.35], [-0.39, -11.18, 42.17], [6.57, -5.62, 40.64], [-4.27, -11.32, 40.48], [-0.82, -12.28, 40.46], [-1.84, -8.31, 40.28], [-0.69, -11.09, 38.76], [6.16, -6.68, 38.56], [-1.98, -9.49, 38.58], [-3.87, -10.25, 38.39], [-1.55, -8.4, 36.86], [-0.79, -12.24, 36.7], [-4.3, -11.35, 36.68], [6.27, -5.53, 36.5], [-4.19, -10.2, 34.93], [-1.98, -9.48, 34.84], [6.12, -6.69, 34.78], [-0.41, -11.19, 34.66], [6.54, -5.64, 33.02], [-4.0, -11.02, 32.49], [-0.82, -12.37, 33.0], [-1.69, -8.27, 32.83], [-0.83, -11.13, 31.35], [-5.54, -8.76, 31.29], [-2.33, -9.79, 31.72], [-3.72, -9.79, 30.31], [1.95, -9.19, 48.62], [0.29, -7.98, 47.61], [3.5, -8.97, 47.49], [2.65, -4.78, 47.86], [4.05, -7.43, 46.3], [1.69, -10.15, 46.45], [2.68, -5.88, 46.12], [0.74, -6.52, 45.89], [3.08, -4.73, 44.41], [3.85, -8.55, 44.22], [0.32, -7.64, 44.22], [1.62, -9.24, 44.1], [0.47, -6.46, 42.54], [2.68, -5.76, 42.34], [1.5, -10.42, 42.35], [4.24, -7.47, 42.17], [1.93, -9.33, 40.64], [0.37, -7.61, 40.48], [3.82, -8.57, 40.46], [2.79, -4.6, 40.28], [3.95, -7.38, 38.76], [1.52, -10.39, 38.56], [2.66, -5.79, 38.58], [0.77, -6.55, 38.39], [3.09, -4.7, 36.86], [3.85, -8.54, 36.7], [0.34, -7.64, 36.68], [1.63, -9.24, 36.5], [0.49, -6.4, 34.96], [2.72, -5.71, 34.72], [1.47, -10.42, 34.84], [4.25, -7.47, 34.65], [1.97, -9.29, 33.19], [0.66, -7.35, 32.74], [3.92, -8.65, 32.99], [2.95, -4.57, 32.62], [3.87, -7.54, 31.26], [-0.98, -4.99, 30.59], [2.35, -6.26, 31.64], [0.81, -6.58, 30.51]], "relaxed_positions_A": [[-1.34, -3.53, 7.38], [4.83, -9.76, 7.45], [6.15, -8.58, 8.78], [-3.05, -7.55, 9.01], [-0.02, -6.28, 8.72], [-1.38, -5.12, 10.12], [-4.51, -3.84, 10.32], [6.24, -7.48, 11.88], [0.14, -1.45, 11.98], [4.6, -9.96, 13.33], [-1.54, -3.71, 13.39], [1.51, -4.86, 13.44], [0.13, -5.98, 14.78], [-3.04, -7.33, 14.86], [4.69, -11.04, 16.46], [-1.42, -2.27, 16.55], [-0.04, -1.15, 17.88], [0.0, -7.41, 17.94], [-3.13, -6.26, 18.0], [1.68, -5.14, 19.33], [-1.49, -3.78, 19.42], [3.15, -7.49, 21.02], [6.31, -8.85, 21.1], [-1.58, -2.55, 22.44], [-4.63, -3.71, 22.49], [-1.58, -4.86, 22.55], [-2.97, -5.97, 23.88], [0.01, -7.32, 24.01], [-1.42, -3.57, 25.47], [4.78, -9.72, 25.7], [6.23, -8.57, 26.94], [-3.03, -7.37, 27.44], [0.03, -6.15, 27.05], [-1.28, -4.81, 28.26], [-4.22, -3.58, 28.63], [-4.43, -10.94, 7.38], [1.73, -2.34, 7.45], [-6.22, -8.58, 8.78], [3.13, -7.55, 9.01], [6.16, -6.28, 8.72], [4.8, -5.12, 10.12], [1.67, -3.84, 10.32], [-6.13, -7.48, 11.88], [-2.96, -8.86, 11.98], [1.51, -2.55, 13.33], [-4.63, -11.12, 13.39], [-1.58, -12.27, 13.44], [6.31, -5.98, 14.78], [3.15, -7.33, 14.86], [1.6, -3.63, 16.46], [-4.51, -9.68, 16.55], [-3.13, -8.57, 17.88], [6.19, -7.41, 17.94], [3.05, -6.26, 18.0], [-1.42, -12.55, 19.33], [4.69, -3.78, 19.42], [0.05, -0.08, 21.02], [-6.05, -8.85, 21.1], [-4.68, -9.96, 22.44], [1.55, -3.71, 22.49], [4.6, -4.86, 22.55], [3.21, -5.97, 23.89], [6.23, -7.34, 23.94], [-4.54, -11.03, 25.6], [1.79, -2.35, 25.82], [-6.14, -8.55, 27.17], [3.14, -7.37, 27.04], [6.17, -6.32, 26.94], [5.04, -5.31, 28.54], [1.83, -3.85, 28.71], [1.75, -10.94, 7.38], [-1.36, -9.76, 7.45], [-0.04, -8.58, 8.78], [0.04, -0.14, 9.01], [-6.21, -6.28, 8.72], [1.71, -12.54, 10.12], [-1.42, -11.25, 10.32], [0.05, -7.48, 11.88], [3.23, -8.86, 11.98], [-1.58, -9.96, 13.33], [1.55, -11.12, 13.39], [-4.68, -4.86, 13.44], [-6.05, -5.98, 14.78], [0.05, -14.75, 14.86], [-1.49, -11.04, 16.46], [1.68, -9.68, 16.55], [3.05, -8.57, 17.88], [-6.18, -7.41, 17.94], [-0.04, -13.67, 18.0], [-4.51, -5.14, 19.33], [1.6, -11.2, 19.42], [-3.04, -7.49, 21.02], [0.13, -8.85, 21.1], [1.51, -9.96, 22.44], [-1.54, -11.12, 22.49], [1.51, -12.27, 22.55], [0.13, -13.38, 23.91], [-6.09, -7.37, 24.03], [1.65, -10.92, 25.49], [-1.45, -9.56, 25.75], [-0.03, -8.47, 27.12], [0.09, -0.04, 27.07], [-6.11, -6.23, 27.02], [1.79, -12.45, 28.18], [-1.35, -11.41, 28.35], [-5.0, -7.34, 48.72], [-6.67, -6.13, 47.71], [-3.46, -7.12, 47.58], [4.97, -10.34, 47.95], [-2.91, -5.58, 46.39], [-5.26, -8.3, 46.54], [-4.27, -4.03, 46.22], [3.06, -12.08, 45.99], [5.4, -10.29, 44.5], [-3.1, -6.7, 44.32], [-6.64, -5.79, 44.32], [-5.33, -7.39, 44.19], [2.79, -12.02, 42.63], [-4.27, -3.91, 42.44], [-5.46, -8.57, 42.45], [-2.71, -5.62, 42.27], [-5.03, -7.48, 40.74], [-6.59, -5.76, 40.57], [-3.13, -6.72, 40.56], [5.12, -10.16, 40.37], [-3.01, -5.53, 38.85], [-5.43, -8.54, 38.66], [-4.3, -3.94, 38.67], [3.09, -12.11, 38.49], [5.41, -10.26, 36.96], [-3.11, -6.69, 36.79], [-6.61, -5.79, 36.78], [-5.32, -7.38, 36.59], [2.79, -11.99, 35.1], [-4.26, -3.86, 34.82], [-5.49, -8.62, 34.93], [-2.72, -5.6, 34.75], [-5.01, -7.53, 33.27], [-6.27, -5.53, 32.95], [-3.08, -6.79, 33.1], [5.27, -10.14, 32.74], [-3.2, -5.71, 31.37], [1.46, -10.69, 31.48], [-4.76, -4.46, 31.88], [2.9, -12.25, 30.68], [-0.36, -3.64, 48.72], [-2.03, -2.42, 47.71], [1.18, -3.42, 47.58], [0.33, -14.05, 47.95], [1.73, -1.87, 46.39], [-0.63, -4.59, 46.54], [0.36, -0.33, 46.22], [7.7, -8.37, 45.99], [0.77, -13.99, 44.5], [1.54, -3.0, 44.32], [-2.0, -2.09, 44.32], [-0.69, -3.68, 44.19], [7.43, -8.31, 42.63], [-8.91, -7.61, 42.44], [-0.82, -4.86, 42.45], [1.93, -1.92, 42.27], [-0.39, -3.77, 40.74], [-1.95, -2.05, 40.57], [1.5, -3.01, 40.56], [0.48, -13.87, 40.37], [1.63, -1.83, 38.85], [-0.79, -4.83, 38.66], [-8.93, -7.64, 38.67], [7.73, -8.4, 38.49], [0.77, -13.96, 36.96], [1.53, -2.98, 36.79], [-1.97, -2.09, 36.78], [-0.68, -3.68, 36.59], [7.4, -8.34, 35.01], [-8.93, -7.64, 34.92], [-0.84, -4.82, 34.86], [1.9, -1.95, 34.71], [-0.41, -3.83, 33.07], [-1.69, -1.79, 32.54], [1.5, -3.08, 32.99], [0.57, -13.86, 32.88], [1.45, -1.86, 31.3], [5.85, -6.4, 30.35], [-0.08, -0.52, 31.7], [7.69, -8.02, 30.45], [6.59, -5.49, 48.72], [4.93, -4.27, 47.71], [-1.14, -12.68, 47.58], [-1.99, -8.49, 47.95], [-0.59, -11.14, 46.39], [6.33, -6.44, 46.54], [-1.95, -9.59, 46.22], [-3.89, -10.22, 45.99], [-1.55, -8.43, 44.5], [-0.78, -12.26, 44.32], [-4.32, -11.35, 44.32], [6.26, -5.54, 44.19], [-4.17, -10.17, 42.63], [-1.95, -9.46, 42.44], [6.14, -6.72, 42.45], [-0.39, -11.18, 42.27], [6.57, -5.63, 40.74], [-4.27, -11.32, 40.57], [-0.81, -12.28, 40.56], [-1.84, -8.31, 40.37], [-0.69, -11.09, 38.85], [6.16, -6.69, 38.66], [-1.98, -9.5, 38.67], [-3.87, -10.26, 38.49], [-1.55, -8.41, 36.96], [-0.79, -12.24, 36.79], [-4.29, -11.35, 36.78], [6.27, -5.53, 36.59], [-4.2, -10.22, 35.03], [-1.99, -9.5, 34.93], [6.12, -6.69, 34.87], [-0.41, -11.19, 34.76], [6.54, -5.65, 33.12], [-4.0, -11.02, 32.5], [-0.82, -12.36, 33.1], [-1.68, -8.27, 32.94], [-0.82, -11.14, 31.43], [-5.52, -8.78, 31.38], [-2.3, -9.77, 31.78], [-3.7, -9.78, 30.39], [1.96, -9.2, 48.72], [0.29, -7.98, 47.71], [3.5, -8.98, 47.58], [2.65, -4.79, 47.95], [4.05, -7.43, 46.39], [1.69, -10.15, 46.54], [2.68, -5.88, 46.22], [0.74, -6.52, 45.99], [3.09, -4.73, 44.5], [3.86, -8.55, 44.32], [0.32, -7.64, 44.32], [1.62, -9.24, 44.19], [0.47, -6.46, 42.63], [2.68, -5.76, 42.44], [1.5, -10.42, 42.45], [4.25, -7.48, 42.27], [1.93, -9.33, 40.74], [0.37, -7.61, 40.57], [3.82, -8.57, 40.56], [2.8, -4.61, 40.37], [3.95, -7.39, 38.85], [1.52, -10.39, 38.66], [2.66, -5.79, 38.67], [0.77, -6.55, 38.49], [3.09, -4.7, 36.96], [3.85, -8.54, 36.79], [0.34, -7.64, 36.78], [1.64, -9.24, 36.59], [0.48, -6.41, 35.05], [2.71, -5.72, 34.81], [1.48, -10.42, 34.92], [4.24, -7.47, 34.73], [1.97, -9.31, 33.24], [0.65, -7.34, 32.81], [3.92, -8.63, 33.04], [2.93, -4.56, 32.71], [3.86, -7.51, 31.32], [-1.08, -5.12, 30.44], [2.31, -6.25, 31.7], [0.77, -6.61, 30.59]], "largest_force_eV_per_A": 0.065}, "run_times": ["structure search with the learned potential PET-MAD and D3 (265 atoms): 567 s on 16 vCPUs (AMD EPYC).", "r²SCAN+rVV10 potentials and edges of a bulk crystal in our DFT code, 2 runs (8 to 14 atoms): 9 to 18 s each on 16 vCPUs (AMD EPYC, Intel Xeon).", "HSE06 band edges of a bulk crystal in our DFT code, 2 runs (8 to 14 atoms): 15 to 19 s each on 16 vCPUs (AMD EPYC).", "r²SCAN+rVV10 relaxation of a slab in our DFT code, 3 runs (105 to 265 atoms): 132 to 2,561 s each on 16 vCPUs (Intel Xeon).", "r²SCAN+rVV10 single point of a slab in our DFT code, 3 runs (105 to 265 atoms): 71 to 644 s each on 16 vCPUs (Intel Xeon)."]}